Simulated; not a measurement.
{"formula": "RaAu2F8", "space_group": "I-4", "property": "Bader charges", "method": {"name": "r²SCAN, with Bader's analysis of the density", "program": "our DFT code", "known_error": "In our tests on over 100 crystals, our DFT code's and VASP's mean charges of an element differed by 0.01 e in the median, and by about 0.3 e at most, in perchlorates, where our DFT code's match a calculation with all the electrons."}, "notes": ["A Bader charge is not an oxidation state: in a salt it's usually smaller, and in an alloy it also counts how the atoms share the space.", "Our own script averages the atoms' charges, and gives any maximum of the density on a bond between two like atoms of a non-metal or metalloid to those atoms.", "The values leave out spin–orbit coupling.", "The remaining notes are on the crystal's structure and ground state.", "Rough estimates, from structures that learned potentials relaxed, put some other structures of this formula higher, and DFT didn't calculate them.", "Nearly all the compounds of Ra from which the hull is built are copies of like elements' compounds, so a missing competing phase is likelier than usual.", "In our tests on compounds of Rh, Ir, Pd, Pt or Au with oxygen or a halogen, the gap in r²SCAN was typically 30 to 50% narrower than HSE06's, which may itself be too wide.", "With spin–orbit coupling a gap in r²SCAN is usually too narrow, so it needn't be nearer the real one than the gap without."], "structure": {"cell": {"a": 9.929, "c": 7.609}, "sites": [["Ra", "2a", 0, 0, 0], ["Ra", "2c", 0, 0.5, 0.25], ["Au", "8g", 0.1624, 0.219, 0.6252], ["F", "8g", 0.0175, 0.8189, 0.7071], ["F", "8g", 0.0462, 0.7848, 0.2792], ["F", "8g", 0.108, 0.6101, 0.9629], ["F", "8g", 0.1558, 0.25, 0.0418]], "relaxed_in": "r²SCAN", "starting_structure": "a guess, made by putting other elements into another crystal's structure, with its cell estimated from like compounds, by learned potentials and a fit to DFT's volumes"}, "values": {"mean_charges_e": {"Ra": 1.82, "Au": 1.54, "F": -0.61}, "mean_basin_volumes_Å3": {"Ra": 27.1, "Au": 19.0, "F": 14.9}}, "ground_state": {"method": "r²SCAN", "program": "our DFT code", "energy_above_hull_meV_per_atom": 0, "magnetic_order": "none"}, "run_times": {"this_property": ["Our DFT code, r²SCAN single point with Bader charges (22 atoms, 96 k-points): 84 s on 4 vCPUs (Intel Xeon)."]}}